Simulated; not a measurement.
{"material": "I4₁md NbAs(001) on I4/mmm Ca₂ZnN₂(001)", "family": "metals on semiconductors and insulators", "design": {"substrate": "Ca2ZnN2", "film": "NbAs", "fit": 1}, "method": "One abrupt interface between two stoichiometric slabs in vacuum, at 0 K, with the film strained to the substrate. The bulk runs that line the slabs up are on that build too, but HSE06's edges are from an earlier one, and keep the places that they have there against the middle of r²SCAN+rVV10's gap. Indices are on the axes of each space group's standard setting. Each crystal was relaxed beforehand in r²SCAN+rVV10 in VASP. The learned potential PET-MAD ranked its faces and endings, and with D3 chose the arrangement, and but for magnetic metals and some other magnets set the film's thinning and inner displacements and each slab's far face, which DFT holds as they are. On earlier builds of our DFT code (PAW, 480 eV, dipole correction), r²SCAN+rVV10 first relaxed up to 6 Å on each side of the interface, and the same atoms of each slab alone, for up to three pairs of endings. The reported pair is the one that then had the highest work of separation less the cost of its two cuts, which is the potential's less what the bare slabs gain in DFT. The (001) of NbAs is cut with its metal outermost. Wherever its bare slab's outer plane isn't yet wholly of As, the method starts that slab again with its outer bilayer slid and turned over, so that each Nb lies over an atom of As in the next bilayer, and each As over one of Nb. The film is then joined to the substrate again. PET-MAD, with D3, tries 48 placings of the two relaxed slabs as rigid bodies, and r²SCAN+rVV10 relaxes the best. That cell ends 0.99 J/m² above the first, so the first is reported. In the reported joined cell, NbAs's outer plane is still wholly of Nb. The other bare slab is the search's own, and may not be its lowest. Band edges are those of the unstrained bulk crystals in HSE06, plus any spin–orbit shift, lined up by the atoms' potentials in each slab's middle, and followed to the interface along any field there. The spin–orbit shifts of Ca₂ZnN₂ are from r²SCAN in VASP.", "check_against_measurements": {"summary": "The barriers were compared with published measurements on 249 pairs, whatever face was measured and with a pair's two barriers related by its measured gap, and were 0.45 eV off for electrons and 0.53 for holes (root mean square), with the largest misses on wide gaps. Their differences between two substrates under one metal beat predicting none, though for electrons only narrowly without the gaps of over 5 eV, but those between two metals on one substrate didn't: they were 0.44 eV off against 0.38, though 70% of those measured at 0.2 eV or more had the right sign. The works were compared with those of 62 pairs, mostly from liquid drops on ceramics or glass and then raised by 28% (the median by which the solid metals' calculated surface energies exceed their liquids' measured surface tensions), and were 0.76 J/m² too high on average, most of all on nitrides, SiC and diamond, and their differences were worse than predicting none (1.04 against 0.54 J/m²). The dipole is unchecked. Where two metals' barriers were calculated to differ by 0.65 eV or more, the measured difference was typically a third of that, so a ranking of metals is the calculation's, and may not hold in real contacts. The 25 electron barriers that were calculated at 0.6 eV or less, with 1.5 eV or more for holes, were 0.5 eV too low on average. About a fifth of the library was added after this comparison: most of its magnets, ordered alloys and semimetals, every crystal of over 24 atoms, and those with Pr, Nd or a noble gas. Eleven electron barriers with those metals, seven of them Cr's, were then 0.77 eV off, or 0.43 without Cr on BN, which was 2.2 eV too low. Three more were stopped unfinished.", "properties": {"electron barrier": {"bar": "missed, with an error in a change of substrate of 0.63 eV, against a bar of 0.40 and 1.31 for predicting no change", "least_change_taken_as_resolved": "0.65 eV"}, "hole barrier": {"bar": "missed, with an error in a change of substrate of 0.80 eV, against a bar of 0.40 and 1.71 for predicting no change", "least_change_taken_as_resolved": "0.8 eV"}}, "failed": {"a barrier's change between two metals on one substrate": "an error of 0.44 eV, against a bar of 0.40 and 0.38 for predicting no change", "work of separation": "an error in a change of 1.04 J/m², against a bar of 0.45 and 0.54 for predicting no change"}}, "known_limit": "Against measurements of liquid metals on crystals with a gap, this method's works of separation did worse than predicting no change. They are those of ideal, clean faces, and can be many times the measured ones, above all on diamond, SiC and nitrides. Our DFT code often warns that a k-mesh, which is shifted off Γ, lacks the crystal's symmetry. For 107 bulk crystals with that warning, the HSE06 gaps were within 0.1 eV of VASP's. Its effect on the slabs is untested.", "warnings": ["Nothing tests how far the two crystals would react in time, or whether this interface could be grown. Other faces, endings or oxygen contents can give very different values."], "caution": "Some of these results are doubtful; see the notes after them.", "substrate": {"formula": "Ca2ZnN2", "space_group": "I4/mmm", "lattice_lengths_A": [3.563, 3.563, 12.53], "face": "(001)", "cells_in_the_ending": 1, "outer_planes_before_relaxing": "CaN, Zn at 2.0 Å", "on_the_relaxed_bare_face": "each element's outermost atom lies at a depth of 0.0 Å for Ca, 0.2 Å for N and 2.0 Å for Zn", "hse06_gap_eV": 1.6, "r2scan_rvv10_gap_without_spin_orbit_coupling_eV": 0.94, "spin_orbit_coupling_included": true, "bare_ionisation_energy_eV": 2.52, "bare_electron_affinity_eV": 0.92}, "film": {"formula": "NbAs", "space_group": "I4_1md", "lattice_lengths_A": [3.454, 3.454, 11.718], "face": "(001)", "cells_in_the_ending": 1, "outer_planes_before_relaxing": "Nb, As at 1.0 Å, Nb at 2.9 Å", "on_the_relaxed_bare_face": "each element's outermost atom lies at a depth of 0.0 Å for As and 0.9 Å for Nb", "note": "The lattice lengths are the unstrained crystal's, and the bare levels the strained film's.", "bare_work_function_eV": 4.54}, "fit": "1 cell of NbAs(001) on 1 of Ca₂ZnN₂(001), with [100] along [010], in 12.7 Å² and 28 atoms; the film is strained by +3.2% and +3.2% in the plane and −2.6% along its normal", "values": {"electron_barrier_eV": 0.77, "hole_barrier_eV": 0.83, "work_of_separation_J_per_m2": 1.78, "shortest_distance_across_A": 2.01, "interface_dipole_eV": 2.85}, "standard_errors": {}, "definitions": {"electron_barrier_eV": "The substrate's conduction edge less the Fermi level.", "hole_barrier_eV": "The Fermi level less the substrate's valence edge.", "work_of_separation_J_per_m2": "The energy to part the interface into two relaxed slabs, with the film still strained.", "shortest_distance_across_A": "The shortest distance between an atom of the substrate and one of the film.", "interface_dipole_eV": "How far joining raises the film's levels against the substrate's, from where a common vacuum level puts them."}, "search": ["the learned potential PET-MAD, with D3's dispersion, relaxed 32 placings, and has a work of separation of 3.71 J/m² for this one, against its own bare slabs", "Ca₂ZnN₂ ends, before relaxing and in one cell of its face, in CaN, Zn at 2.0 Å", "NbAs ends, before relaxing and in one cell of its face, in Nb, As at 1.0 Å, Nb at 2.9 Å"], "other_endings": [], "bonding": "shortest distance across 2.01 Å (Nb–N, the film's atom first); contacts within 1.17 times their covalent radii and 0.7 Å of both atoms' shortest: Nb–N 7.9 per nm² at 2.01 Å, As–Ca 7.9 per nm² at 2.93 Å", "structure": {"cell_A": [[3.563, 0.0, 0.0], [0.0, 3.563, 0.0], [0.0, 0.0, 48.0]], "symbols": "Ca N Zn N Ca Ca N Zn N Ca Ca N Zn N Ca Ca N Zn N Ca As Nb As Nb As Nb As Nb", "substrate_atoms": 20, "positions_from_the_learned_potential_A": [[0.0, 0.0, 6.98], [1.78, 1.78, 7.22], [1.78, 1.78, 9.05], [1.78, 1.78, 10.87], [0.0, 3.56, 11.07], [1.78, 1.78, 13.24], [3.56, 3.56, 13.45], [0.0, 0.0, 15.28], [0.0, 0.0, 17.1], [1.78, 1.78, 17.32], [0.0, 0.0, 19.5], [1.78, 1.78, 19.72], [1.78, 1.78, 21.54], [1.78, 1.78, 23.37], [0.0, 0.0, 23.58], [1.78, 1.78, 25.73], [0.0, 0.0, 25.97], [0.0, 0.01, 27.77], [0.0, 0.01, 29.65], [1.78, 1.8, 29.57], [0.01, 1.78, 41.02], [1.79, 0.0, 40.12], [0.01, 0.0, 38.15], [1.79, 1.79, 37.22], [1.78, 0.01, 35.29], [0.0, 1.79, 34.39], [1.78, 1.8, 32.45], [0.0, 0.01, 31.67]], "relaxed_positions_A": [[0.0, 0.0, 6.98], [1.78, 1.78, 7.22], [1.78, 1.78, 9.05], [1.78, 1.78, 10.87], [0.0, 3.56, 11.07], [1.78, 1.78, 13.24], [3.56, 3.56, 13.45], [0.0, 0.0, 15.28], [0.0, 0.0, 17.1], [1.78, 1.78, 17.32], [0.0, 0.0, 19.5], [1.78, 1.78, 19.72], [1.78, 1.78, 21.54], [1.78, 1.78, 23.37], [0.0, 0.0, 23.58], [1.78, 1.78, 25.76], [0.0, 0.0, 25.95], [0.0, 0.0, 27.77], [0.0, 0.01, 29.66], [1.78, 1.79, 29.58], [0.0, 1.79, 41.14], [1.79, 0.01, 40.24], [0.0, 0.01, 38.27], [1.78, 1.79, 37.34], [1.78, 0.01, 35.4], [0.0, 1.79, 34.49], [1.78, 1.79, 32.51], [0.0, 0.01, 31.66]], "largest_force_eV_per_A": 0.043}, "notes_on_the_results": {"warnings": ["Alone, the slab of NbAs has rearranged, moving an atom of Nb by 2.1 Å. Its bare levels are that slab's, and the work is measured against it.", "The new slab is one more start, and not a search of the face's reconstructions, and the second joined cell is one more placing. A lower joined cell would have a higher work, and could have another line-up and dipole. The comparison with measurements had each search's own bare slabs and joined cell, so it doesn't test a work that is found this way."]}, "run_times": ["structure search with the learned potential PET-MAD and D3 (28 atoms): 76 s on 16 vCPUs (Intel Xeon).", "r²SCAN+rVV10 potentials and edges of a bulk crystal in our DFT code (5 atoms): 7 s on 16 vCPUs (Intel Xeon).", "HSE06 band edges of a bulk crystal in our DFT code (5 atoms): 6 s on 16 vCPUs (AMD EPYC).", "r²SCAN+rVV10 relaxation of a slab in our DFT code, 3 runs (8 to 28 atoms): 51 to 166 s each on 16 vCPUs (Intel Xeon).", "r²SCAN+rVV10 single point of a slab in our DFT code, 3 runs (8 to 28 atoms): 9 to 127 s each on 16 vCPUs (AMD EPYC, Intel Xeon).", "r²SCAN+rVV10 single point of a slab in our DFT code, 5 runs (8 to 28 atoms): 20 to 331 s each on 8 vCPUs (Intel Xeon).", "potentials and band edges of a bulk crystal in our DFT code, in r²SCAN+rVV10 (5 atoms): 5 s on 16 vCPUs (AMD EPYC).", "r²SCAN+rVV10 relaxation of a slab in our DFT code, 2 runs (8 to 28 atoms): 53 to 98 s each on 8 vCPUs (AMD EPYC, Intel Xeon).", "search of a film's placings with the learned potential PET-MAD and D3 (28 atoms): 39 s on 16 vCPUs (AMD EPYC).", "HSE06 band edges of Ca₂ZnN₂, at listed points and over the zone, in our DFT code (5 atoms): 12 s on 16 vCPUs (AMD EPYC)."]}